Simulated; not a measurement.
{"reaction": "SiCl3(CH2CH2CH3) + HOSiH2OSiH2OH → SiCl2(CH2CH2CH3)(OSiH2OSiH2OH) + HCl", "site": "HOSiH2OSiH2OH stands for a pair of neighbouring silanols. The surface is silica.", "what": "Exchange. It breaks Si–Cl and H–O, and makes Si–O and H–Cl.", "about": "In area-selective deposition, unwanted growth often starts at a few sites or flaws of the surface that should stay bare. This is one first reaction at such a site, of a precursor, a fragment of one, an inhibitor, a co-reactant or a by-product. The second reactant is a small molecule that stands for one site of a surface, and its other groups only cap the bonds that would go on into the solid. It's free in the gas, so it lacks the solid's stiffness, crowding and neighbouring sites, and a cap that bends round and binds can set a value or a trend. Each molecule is taken as a monomer, though some dimerise, as many of Al's do. The entropies and rates are those of two free molecules, so they don't give a chance of sticking to a surface. The reaction was listed by rule, so the same pair may react faster in another way, and its molecules may never have been made. A complex may be held by a cap, and needn't be the lowest. Formulas show which atoms were joined at the start, and no multiple bonds.", "method": {"program": "PySCF 2.15.1, in Gaussian basis sets with density fitting. Elements beyond Kr have scalar-relativistic core potentials, and lighter ones no relativity.", "search": "The learned potential OrbMol-v2 searched each molecule's shapes, conformers and spins. It sought the path from random guesses with the bonds half made, and by drawing the free molecules together, and followed each saddle down on both sides. Isomers of one complex are taken to interconvert freely.", "structures": "The lowest few forms of each molecule and the lowest path's saddles were relaxed in ωB97X-D3(BJ), in def2-TZVP with def2-SVP on C and H. So were that path's intermediates, and the reactants' complex and the deepest one where the potential binds them by over 34 kJ/mol, in one whole spin. That functional also gave the harmonic vibrations (by finite differences), the dipoles, the Mayer bond orders and the Hirshfeld charges, whose free atoms are spherical, spin-restricted Hartree–Fock ones.", "energies": "Single points on those structures in def2-TZVPD, with no counterpoise correction. ωB97M-V is the main method, and each molecule has the spin that is lowest in it. Open shells are unrestricted, and so is a singlet saddle, pair's complex or molecule with a partly filled d shell, where ωB97X-D3(BJ) finds that lower. Those states were tested for stability only in that functional, from which the others start. The d⁰ molecules of Cr, Ru and Os were tested too, unless a doubt says otherwise, but are taken as open shells only where all four functionals prefer that by 8 kJ/mol or more, since exact exchange favours it. Other singlet molecules are restricted and untested. r²SCAN has no exact exchange, and usually puts barriers too low. Spin–orbit coupling is left out, but for the levels of free O, OH and halogen atoms, which are from separate first-order PBE0 runs in our DFT code.", "thermal_terms": "Ideal gases at 1 bar, of rigid rotors with unscaled harmonic vibrations, each in one conformer. The entropy of modes under about 100 cm⁻¹ is damped by Grimme's formula. All the methods share these terms.", "rates": "Transition-state theory from the free reactants over each saddle, with Eckart's tunnelling. That is in series with their meeting, as hard spheres 5 Å across, and with the products' parting, by detailed balance with such a meeting (or for a single product, with its falling apart at kT/h). They're forward rates, in the limit of high pressure, with any complex in a steady state. An error of 10 kJ/mol changes one eightfold at 300 °C. The shared entropies' error can be tenfold too, and isn't in the spread."}, "known_errors": ["Against measurements on small molecules, ωB97M-V missed three of our five marks. Its reaction enthalpies are off by 7 kJ/mol on average (8%) in 27 cases with no transition metal, which passed, and by 20 (24%) in 14 with one, which missed. Its 16 rates of abstraction are off threefold on average, which passed. Its 12 other rates are off twentyfold, and their changes between like cases by 106%, which missed. The worst are its only two of transition metals: Ti(NMe2)4 with NH3 is ten million times too slow, for no known reason, and Fe(CO)4 with H2, which changes spin, 20,000 times too fast. Its 20 activation energies are off by 7 kJ/mol (42%), which missed. In that order CCSD(T), which lacks that Ti case, is off by 6%, 16%, elevenfold, eightfold and 21%. Four more cases have no calculated rate. Nearly all the rates are of silanes and germanes, and none is of Mo, W, Ru, Rh or Ir, nor of an exchange between centres, a silylation, an addition to an oxo or a transfer of O.", "In 47 random cases with a rate, most of them small, a separate search from other random starts gave one over ten times higher in 1 (2%), by 300,000 times, and over ten times lower in 2.", "DFT refines only the potential's lowest saddle for a stage, unless that fails. ", "No site's model was checked against a measurement on a surface. So a small difference between two sites may be chance."], "molecules": {"SiCl3(CH2CH2CH3)": {"spin": "singlet", "reacting_bonds": ["Si–Cl 2.04 Å, order 1.20"], "charges_e": ["Si +0.36"], "dipole_D": 2.25, "symmetry_number": 1}, "HOSiH2OSiH2OH": {"spin": "singlet", "reacting_bonds": ["H–O 0.97 Å, order 0.93"], "dipole_D": 2.44, "symmetry_number": 1}, "SiCl2(CH2CH2CH3)(OSiH2OSiH2OH)": {"spin": "singlet", "reacting_bonds": ["Si–O 1.62 Å, order 1.22"], "charges_e": ["Si +0.44"], "dipole_D": 1.01, "symmetry_number": 1}, "HCl": {"spin": "singlet", "reacting_bonds": ["H–Cl 1.28 Å, order 0.99"], "dipole_D": 1.26, "symmetry_number": 1}}, "reaction_enthalpy_at_298_K_kJ_mol": {"ωB97M-V": -44.6, "PW6B95-D3(BJ)": -44.9, "PBE0-D3(BJ)": -39.8, "r²SCAN-D4": -42.7, "range": "5.1 kJ/mol, 12% of their mean size", "signs": "agree"}, "of_which_zero_point_kJ_mol": -8.0, "reaction_entropy_at_298_K_J_mol_K": -45.8, "ωB97M-V_reaction_free_energy_at_1_bar_kJ_mol": {"100 °C": -26.7, "200 °C": -21.0, "300 °C": -15.3, "400 °C": -9.5}, "paths": [{"whole_spin": "singlet", "tries": 224, "path": "The lowest found. A lower one may exist.", "stages": [{"saddle_between": "the reactants' complex and the products' complex, by descents on the potential, whose saddle is like this one", "imaginary_mode_cm-1": "159i", "enthalpy_over_the_free_reactants_at_298_K_kJ_mol": {"ωB97M-V": 49.8, "PW6B95-D3(BJ)": 49.4, "PBE0-D3(BJ)": 48.0, "r²SCAN-D4": 49.6, "range": "1.8 kJ/mol, 4% of their mean size", "signs": "agree"}, "of_which_zero_point_kJ_mol": 4.2, "entropy_at_298_K_J_mol_K": -206.7, "parting": ["Si–Cl 2.57 Å, order 0.50", "H–O 1.01 Å, order 0.73"], "forming": ["Si–O 1.76 Å, order 0.83", "H–Cl 1.91 Å, order 0.24"], "charge_on_the_first_reactants_atoms_e": -0.17, "structure_Å": "C 0.00 0.00 0.00; H 0.94 -0.10 0.57; H -0.02 -0.80 -0.76; H 0.03 0.97 -0.53; C -1.22 -0.09 0.92; H -1.21 -1.06 1.45; H -1.16 0.70 1.69; C -2.54 0.05 0.15; H -2.65 -0.76 -0.59; H -2.58 1.01 -0.38; Si -4.00 0.01 1.28; Cl -4.04 2.02 1.96; Cl -3.80 -2.55 1.24; Cl -5.90 -0.17 0.59; O -3.78 -3.47 4.31; H -3.92 -3.59 3.36; Si -4.94 -2.86 5.28; H -6.30 -3.23 4.80; H -4.67 -3.29 6.66; O -4.85 -1.21 5.27; Si -4.65 0.10 4.36; H -3.76 1.07 4.99; H -5.94 0.64 3.88; O -3.82 -0.52 2.96; H -3.70 -1.52 2.84"}], "lowest_complexes_found": [{"what": "the reactants' complex", "enthalpy_over_the_free_reactants_at_298_K_kJ_mol": {"ωB97M-V": -26.4, "PW6B95-D3(BJ)": -29.3, "PBE0-D3(BJ)": -26.7, "r²SCAN-D4": -24.6, "range": "4.7 kJ/mol, 18% of their mean size", "signs": "agree"}, "entropy_at_298_K_J_mol_K": -175.1, "parting": ["Si–Cl 2.05 Å, order 1.15", "H–O 0.96 Å, order 0.91"], "forming": ["Si–O 4.29 Å, order 0.00", "H–Cl 2.62 Å, order 0.04"], "charge_on_the_first_reactants_atoms_e": 0.07}]}], "rates": {"°C": [100, 200, 300, 400], "log10_rate_constant_cm3_per_molecule_and_s": {"ωB97M-V": [-24.3, -22.7, -21.6, -20.9], "PW6B95-D3(BJ)": [-24.2, -22.6, -21.6, -20.8], "PBE0-D3(BJ)": [-24.0, -22.5, -21.5, -20.7], "r²SCAN-D4": [-24.2, -22.6, -21.6, -20.8], "range": [0.3, 0.2, 0.1, 0.2]}, "ωB97M-V_log10_chance_per_collision": [-14.7, -13.2, -12.1, -11.4], "ωB97M-V_limited_at_300_°C_by": "a saddle", "ωB97M-V_tunnelling_factor_at_the_highest_saddle": [1.0, 1.0, 1.0, 1.0]}, "doubts": ["Some of these results are doubtful; see the notes after them."], "notes_on_the_results": {"doubts": ["The proton passes straight from the first OH. ", "On the potential the singlet saddle's descent towards the reactants stops in a strained form, about 30 kJ/mol over them. The way between the two wasn't sought, so the barrier may be higher."]}, "run_times": ["search over shapes, conformers and spins, with the learned potential OrbMol-v2, 4 runs (2 to 23 atoms): 10 to 120 s each on 4 vCPUs (AMD EPYC, Intel Xeon).", "ωB97X-D3(BJ) relaxations and vibrations, and single points in four functionals, in PySCF, 2 runs (11 to 14 atoms): 267 to 528 s each on 8 vCPUs (AMD EPYC).", "ωB97X-D3(BJ) relaxations and vibrations, and single points in four functionals, in PySCF (23 atoms): 3,177 s on 16 vCPUs (AMD EPYC).", "ωB97X-D3(BJ) relaxations and vibrations, and single points in four functionals, in PySCF (2 atoms): 8 s on 4 vCPUs (AMD EPYC).", "search for a reaction's path, with the learned potential OrbMol-v2, 2 runs (25 atoms): 761 to 854 s each on 16 vCPUs (AMD EPYC).", "ωB97X-D3(BJ) saddle search and vibrations, and single points in four functionals, in PySCF (25 atoms): 3,873 s on 16 vCPUs (AMD EPYC).", "ωB97X-D3(BJ) relaxation of a complex, its vibrations, and single points in four functionals, in PySCF (25 atoms): 4,486 s on 16 vCPUs (AMD EPYC)."]}